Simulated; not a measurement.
{"series": "Single impacts of Cl on Si(100)-(2×1), with one Br on each dimer atom, along the normal, aimed at point 1 of an evenly scattered sequence", "what_changes": "the impact's energy", "about": "These values are gathered from the members' own records, and the series may have further members that aren't given here. A pair of members is compared in the methods that have both. The methods disagree on it if two put it in opposite orders, each by more than any stated margin, and it's otherwise too close to tell if one is within that margin. Signs are counted likewise. A percentage is null where the mean size is within the margin. Agreement between methods doesn't show that they're right.", "quantities": [{"quantity": "the share of its energy that the projectile takes away, in %", "methods_and_checks": ["Each value is from one trajectory of a neutral atom into a slab at rest, by Born–Oppenheimer dynamics in VASP in the functional that is named. It hasn't been checked against measurements. The periodic cells are small, which can change what leaves and the damage. Such cells were tested against much larger ones with Ar, on a learned potential. Where either cell lost an atom off its top, both lost as many in about 70%. The counts of broken bonds differed by 28% of their mean. Bonds are judged by distance."], "members": [{"member": "5 eV", "note": "In r²SCAN: The Cl is reflected, and keeps 1.36 eV (27.2% of its energy). Nothing else leaves within 483 fs. No bond is left broken or new.", "r²SCAN": 27.2}, {"member": "25 eV", "note": "In r²SCAN: The Cl stays, and once relaxed lies 1.8 Å above the host's top, bonded to 1 Si (2.06 Å). Knocked off the top: Br. Once relaxed, atoms of the slab that have moved by over 1 Å: 1 Br (it began 2.1 Å above the host's top). The furthest move is 4.05 Å. Bonds between its remaining atoms that are broken: 1 Si–Si and 1 Si–Br. New ones: 2 Si–Br (2.32 to 2.37 Å).", "r²SCAN": 0.0}]}, {"quantity": "the projectile's greatest depth beneath the host's highest atom, in Å", "methods_and_checks": ["Each value is from one trajectory of a neutral atom into a slab at rest, by Born–Oppenheimer dynamics in VASP in the functional that is named. It hasn't been checked against measurements."], "members": [{"member": "5 eV", "r²SCAN": -3.42}, {"member": "25 eV", "r²SCAN": -0.64}]}, {"quantity": "the greatest kinetic energy of any of the slab's atoms, in eV", "methods_and_checks": ["Each value is from one trajectory of a neutral atom into a slab at rest, by Born–Oppenheimer dynamics in VASP in the functional that is named. It hasn't been checked against measurements."], "members": [{"member": "5 eV", "r²SCAN": 2.5}, {"member": "25 eV", "r²SCAN": 10.2}]}, {"quantity": "the potential energy at the step with the greatest force on the projectile, in eV", "methods_and_checks": ["Single points in VASP on structures from one r²SCAN trajectory for each member, counted from the slab at rest and the projectile far away. All the methods share those structures, and what an impact leaves is partly chance, so their agreement doesn't make a jump between members a trend. No such energy has been checked against a measurement."], "members": [{"member": "5 eV", "r²SCAN": 2.68, "r²SCAN+rVV10": 2.56, "PBEsol": 1.98, "RPBE": 2.82}, {"member": "25 eV", "r²SCAN": 10.9, "r²SCAN+rVV10": 10.76, "PBEsol": 10.01, "RPBE": 11.2}], "agreement": {"margin": 0.2, "all methods": {"on_each_member's_sign": {"agree": 2, "disagree": 0}, "on_each_pair's_order": {"agree": 1, "disagree": 0}}, "r²SCAN+rVV10 against r²SCAN": {"on_each_member's_sign": {"agree": 2, "disagree": 0}, "on_each_pair's_order": {"agree": 1, "disagree": 0}, "mean_difference": -0.13, "mean_absolute_difference_as_percent_of_the_mean_size": 1.9, "mean_absolute_difference_in_changes_between_members_as_percent_of_their_mean_size": 0.2}, "PBEsol against r²SCAN": {"on_each_member's_sign": {"agree": 2, "disagree": 0}, "on_each_pair's_order": {"agree": 1, "disagree": 0}, "mean_difference": -0.795, "mean_absolute_difference_as_percent_of_the_mean_size": 11.7, "mean_absolute_difference_in_changes_between_members_as_percent_of_their_mean_size": 2.3}, "RPBE against r²SCAN": {"on_each_member's_sign": {"agree": 2, "disagree": 0}, "on_each_pair's_order": {"agree": 1, "disagree": 0}, "mean_difference": 0.22, "mean_absolute_difference_as_percent_of_the_mean_size": 3.2, "mean_absolute_difference_in_changes_between_members_as_percent_of_their_mean_size": 1.9}}}]}